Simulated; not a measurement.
{"step": "BHOC(CH3)(CHC(CH3)(O))* → BOC(CH3)(CHC(CH3)(O))* + H*", "face": "Rh(111)", "method": "r²SCAN+rVV10 single points in two plane-wave PAW programs, our DFT code and VASP 6.6.1 (at 600 eV, mostly on its GW or hard potentials, with real-space projectors and from a rough start in RPBE), on a saddle and the minima on its two sides, as rev-vdW-DF2 made them from a learned potential's path. They share the slab of 64 atoms, the k-mesh and the smearing. Both values are without spin, so that they can be compared. rev-vdW-DF2 found no moment at the saddle, though r²SCAN may have a lower, magnetic state. The minima needn't be the lowest states of the reactants and products, and a star marks what is adsorbed. This tests the programs, and says nothing of the functional's own error.", "bonded": {"before": "B to 3 Rh; H to 1 Rh; C to 1 Rh (×3); O to 2 Rh", "top": "B to 3 Rh; H to 1 Rh; C to 1 Rh (×3); O to 2 Rh", "after": "B to 3 Rh; H to 1 Rh; C to 1 Rh (×3); O to 2 Rh"}, "top_above_the_minimum_before_it_eV": {"our DFT code": 0.014, "VASP": 0.009, "difference": "0.005 eV, of values near zero"}, "top_above_the_minimum_after_it_eV": {"our DFT code": 0.006, "VASP": 0.007, "difference": "0.001 eV, of values near zero"}, "run_times": ["r²SCAN+rVV10 single point on a slab in our DFT code, with a search for lower electronic states, 3 runs (80 atoms): 241 to 308 s each on 16 vCPUs (AMD EPYC)."]}